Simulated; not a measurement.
{"material": "Ima2 Ba₂In₂O₅(100) on I4/mmm Sr₃Ti₂O₇(001)", "family": "junctions of semiconductors and insulators", "design": {"substrate": "Sr3Ti2O7", "film": "Ba2In2O5", "fit": 1}, "method": "One abrupt interface between two stoichiometric slabs in vacuum, at 0 K, with the film strained to the substrate. Indices are on the axes of each space group's standard setting. Each crystal was relaxed beforehand in r²SCAN+rVV10 in VASP. The learned potential PET-MAD ranked its faces and endings, and with D3 chose the arrangement, and but for magnetic metals and some other magnets set the film's thinning and inner displacements and each slab's far face, which DFT holds as they are. r²SCAN+rVV10 in our DFT code (PAW, 480 eV, dipole correction) relaxed up to 6 Å on each side of the interface, and the same atoms of each slab alone, for up to three pairs of endings. The values are those of the pair with the highest work of separation less the cost of its two cuts, which is the potential's less what the bare slabs gain in DFT. Band edges are those of the unstrained bulk crystals in HSE06, plus any spin–orbit shift from r²SCAN in VASP, lined up by the atoms' potentials in each slab's middle, and followed to the interface along any field there.", "check_against_measurements": {"summary": "The valence offsets were compared with published measurements on 103 pairs, whatever face was measured, and the conduction offsets on 40, many of them derived from measured gaps. They were 0.91 and 0.93 eV off (root mean square). Half of the valence offsets were within 0.38 eV, but 19 missed by over 1 eV, and the worst by 3.9 eV. Sorted afterwards, those with a face that is said to be made neutral by a partly filled plane, or with a warning of a field, did no better than predicting no change, and those with a gap of over 6 eV were about 1.2 eV off. The work and the dipole are unchecked. About a fifth of the library was added after this comparison: most of its magnets, ordered alloys and semimetals, every crystal of over 24 atoms, and those with Pr, Nd or a noble gas.", "properties": {"valence offset": {"bar": "missed, with a mean error in a change of 0.92 eV, against a bar of 0.35 and 1.76 for predicting no change", "least_change_taken_as_resolved": "0.95 eV"}, "conduction offset": {"bar": "missed, with a mean error in a change of 0.70 eV, against a bar of 0.35 and 1.42 for predicting no change", "least_change_taken_as_resolved": "0.95 eV"}}}, "known_limit": "Our DFT code often warns that a k-mesh, which is shifted off Γ, lacks the crystal's symmetry. For 107 bulk crystals with that warning, the HSE06 gaps were within 0.1 eV of VASP's. Its effect on the slabs is untested.", "warnings": ["Nothing tests how far the two crystals would react in time, or whether this interface could be grown. Other faces, endings or oxygen contents can give very different values."], "caution": "Some of these results are doubtful; see the notes after them.", "substrate": {"formula": "Sr3Ti2O7", "space_group": "I4/mmm", "lattice_lengths_A": [3.896, 3.896, 20.329], "face": "(001)", "cells_in_the_ending": 1, "outer_planes_before_relaxing": "SrO, TiO₂ at 2.0 Å", "on_the_relaxed_bare_face": "each element's outermost atom lies at a depth of 0.0 Å for O, 0.2 Å for Sr and 1.9 Å for Ti", "hse06_gap_eV": 3.45, "r2scan_rvv10_gap_without_spin_orbit_coupling_eV": 2.35, "spin_orbit_coupling_included": true, "bare_ionisation_energy_eV": 4.75, "bare_electron_affinity_eV": 1.3}, "film": {"formula": "Ba2In2O5", "space_group": "Ima2", "lattice_lengths_A": [16.691, 6.109, 5.96], "face": "(100)", "cells_in_the_ending": 1, "outer_planes_before_relaxing": "InO, O₂ at 1.9 Å, Ba₂ at 2.4 Å (the cut goes through a plane of In₂O₂, and leaves it partly filled, with InO)", "on_the_relaxed_bare_face": "each element's outermost atom lies at a depth of 0.0 Å for O, 0.1 Å for In and 2.3 Å for Ba", "note": "The lattice lengths are the unstrained crystal's, and the bare levels the strained film's.", "hse06_gap_eV": 2.18, "r2scan_rvv10_gap_without_spin_orbit_coupling_eV": 1.34, "spin_orbit_coupling_included": true, "bare_ionisation_energy_eV": 5.66, "bare_electron_affinity_eV": 3.48}, "fit": "2 cells of Ba₂In₂O₅(100) on 5 of Sr₃Ti₂O₇(001), with [011] along [2-10], in 75.9 Å² and 228 atoms; the film is strained by +3.4% and +0.8% in the plane and −1.7% along its normal", "values": {"valence_offset_eV": 0.89, "conduction_offset_eV": -0.38, "work_of_separation_J_per_m2": 1.25, "shortest_distance_across_A": 2.08, "interface_dipole_eV": 1.8, "alignment": "straddling (type I), with the lower conduction edge in Ba₂In₂O₅ and the higher valence edge in Ba₂In₂O₅"}, "standard_errors": {}, "definitions": {"valence_offset_eV": "The film's valence edge less the substrate's.", "conduction_offset_eV": "The film's conduction edge less the substrate's.", "work_of_separation_J_per_m2": "The energy to part the interface into two relaxed slabs, with the film still strained.", "shortest_distance_across_A": "The shortest distance between an atom of the substrate and one of the film.", "interface_dipole_eV": "How far joining raises the film's levels against the substrate's, from where a common vacuum level puts them."}, "search": ["the learned potential PET-MAD, with D3's dispersion, relaxed 32 placings, and has a work of separation of 1.29 J/m² for this one", "Sr₃Ti₂O₇ ends, before relaxing and in one cell of its face, in SrO, TiO₂ at 2.0 Å", "Ba₂In₂O₅ ends, before relaxing and in one cell of its face, in InO, O₂ at 1.9 Å, Ba₂ at 2.4 Å (the cut goes through a plane of In₂O₂, and leaves it partly filled, with InO)"], "other_endings": [], "bonding": "shortest distance across 2.08 Å (In–O, the film's atom first); contacts within 1.17 times their covalent radii and 0.7 Å of both atoms' shortest: In–O 2.6 per nm² at 2.08–2.11 Å, O–Sr 4.0 per nm² at 2.39–2.49 Å, Ba–Sr 1.3 per nm² at 4.75 Å", "structure": {"cell_A": [[3.896, 7.792, 0.0], [-7.792, 3.896, 0.0], [0.0, 0.0, 60.48]], "symbols": "O Sr Ti O O Sr O O O Ti Sr O O Sr Ti O O Sr O O O Ti Sr O O Sr Ti O O Sr O O O Ti Sr O O Sr Ti O O Sr O O O Ti Sr O O Sr Ti O O Sr O O O Ti Sr O O Sr Ti O O Sr O O O Ti Sr O O Sr Ti O O Sr O O O Ti Sr O O Sr Ti O O Sr O O O Ti Sr O O Sr Ti O O Sr O O O Ti Sr O O Sr Ti O O Sr O O O Ti Sr O In O O O Ba Ba O O In In O O Ba Ba O O In In O O O O Ba Ba O O In In O O Ba Ba O O In In O O O O Ba Ba O O In In O O Ba Ba O O In O In O O O Ba Ba O O In In O O Ba Ba O O In In O O O O Ba Ba O O In In O O Ba Ba O O In In O O O O Ba Ba O O In In O O Ba Ba O O In O", "substrate_atoms": 120, "positions_from_the_learned_potential_A": [[-0.0, 7.79, 7.69], [-1.94, 5.85, 7.89], [-3.89, 3.9, 9.6], [-0.0, 5.84, 9.64], [-1.95, 7.79, 9.64], [-1.94, 5.85, 11.62], [-3.9, 3.89, 11.61], [-3.9, 5.84, 13.55], [-1.95, 3.9, 13.55], [-3.9, 3.9, 13.58], [-1.95, 5.84, 15.35], [-3.9, 3.9, 15.54], [-1.95, 5.84, 17.82], [-3.9, 3.9, 18.01], [-1.95, 5.84, 19.78], [-1.95, 7.79, 19.81], [-0.0, 5.84, 19.81], [-3.84, 3.9, 21.76], [-1.98, 5.85, 21.73], [-1.92, 3.88, 23.66], [-3.91, 5.84, 23.78], [-1.93, 5.85, 23.8], [-3.8, 3.79, 25.47], [-1.86, 5.76, 25.63], [-3.9, 3.89, 7.69], [-1.94, 9.74, 7.89], [-3.89, 7.79, 9.6], [-0.0, 9.74, 9.64], [-5.85, 3.89, 9.64], [-1.94, 9.74, 11.62], [-3.9, 7.79, 11.61], [-3.9, 9.74, 13.55], [-1.95, 7.79, 13.55], [-3.9, 7.79, 13.58], [-1.95, 9.74, 15.35], [-3.9, 7.79, 15.54], [-1.95, 9.74, 17.82], [-3.9, 7.79, 18.01], [-1.95, 9.74, 19.78], [-5.84, 3.9, 19.81], [-0.0, 9.74, 19.81], [-3.89, 7.8, 21.75], [-1.92, 9.77, 21.78], [-1.96, 7.8, 23.7], [-3.9, 9.78, 23.64], [-1.96, 9.73, 23.69], [-3.92, 7.87, 25.44], [-2.15, 9.7, 25.71], [-3.9, 7.79, 7.69], [-5.84, 5.85, 7.89], [-7.79, 3.9, 9.6], [-3.9, 5.84, 9.64], [1.95, 3.89, 9.64], [-5.84, 5.85, 11.62], [3.89, 7.79, 11.61], [0.0, 1.95, 13.55], [-5.84, 3.9, 13.55], [0.0, 0.0, 13.58], [-5.84, 5.84, 15.35], [-7.79, 3.9, 15.54], [-5.84, 5.84, 17.82], [0.0, 0.0, 18.01], [-5.84, 5.84, 19.78], [1.95, 3.9, 19.81], [-3.9, 5.84, 19.81], [3.85, 7.78, 21.75], [-5.81, 5.82, 21.79], [-5.82, 3.91, 23.81], [0.03, 1.92, 23.69], [-5.83, 5.86, 23.67], [-7.78, 3.92, 25.44], [-5.97, 6.01, 25.84], [3.89, 7.79, 7.69], [1.96, 5.85, 7.89], [0.01, 3.9, 9.6], [-3.9, 9.74, 9.64], [1.95, 7.79, 9.64], [1.95, 5.85, 11.62], [-0.0, 3.89, 11.61], [0.0, 5.84, 13.55], [-5.84, 7.79, 13.55], [0.0, 3.9, 13.58], [1.95, 5.84, 15.35], [0.0, 3.9, 15.54], [1.95, 5.84, 17.82], [0.0, 3.9, 18.01], [1.95, 5.84, 19.78], [1.95, 7.79, 19.81], [-3.9, 9.74, 19.81], [-0.03, 3.93, 21.76], [1.94, 5.84, 21.72], [1.93, 3.89, 23.69], [0.0, 5.84, 23.65], [1.91, 5.87, 23.77], [-0.03, 3.88, 25.54], [1.93, 5.89, 25.64], [-0.0, 3.89, 7.69], [-1.94, 1.95, 7.89], [0.01, 7.79, 9.6], [-0.0, 1.95, 9.64], [-1.95, 3.89, 9.64], [-1.94, 1.95, 11.62], [-0.0, 7.79, 11.61], [-3.9, 1.95, 13.55], [1.95, 7.79, 13.55], [0.0, 7.79, 13.58], [-1.95, 1.95, 15.35], [0.0, 7.79, 15.54], [-1.95, 1.95, 17.82], [0.0, 7.79, 18.01], [-1.95, 1.95, 19.78], [-1.95, 3.9, 19.81], [-0.0, 1.95, 19.81], [0.01, 7.77, 21.78], [-1.96, 1.94, 21.74], [1.96, 7.79, 23.67], [-0.01, 9.72, 23.78], [-1.94, 1.93, 23.76], [0.03, 7.79, 25.77], [-1.85, 1.94, 25.63], [-5.6, 5.81, 52.15], [0.5, 1.42, 52.79], [1.3, 8.05, 50.55], [-3.39, 10.04, 50.14], [2.1, 5.13, 49.82], [-0.14, 0.95, 49.94], [0.93, 3.05, 48.24], [-5.83, 4.09, 48.18], [0.9, 7.97, 47.95], [-2.95, 9.92, 48.12], [-2.03, 2.1, 47.95], [2.8, 7.01, 47.86], [-4.06, 3.04, 46.27], [0.02, 1.15, 46.27], [-5.34, 6.04, 45.82], [-2.73, 10.17, 45.81], [-1.38, 3.76, 43.95], [1.32, 7.91, 43.95], [-1.15, 1.67, 43.95], [2.4, 6.11, 43.95], [-2.73, 10.17, 42.09], [-5.34, 6.04, 42.09], [0.01, 1.15, 41.63], [-4.06, 3.04, 41.63], [2.82, 6.97, 39.99], [-2.0, 2.12, 40.0], [-3.01, 9.92, 39.85], [0.89, 7.97, 39.85], [-5.9, 4.07, 39.71], [0.87, 3.08, 39.71], [-0.17, 1.09, 38.07], [1.97, 5.04, 38.07], [-3.39, 9.93, 37.61], [1.17, 8.22, 37.61], [-5.28, 5.71, 35.75], [-0.62, 4.02, 35.75], [-5.05, 3.62, 35.75], [0.45, 2.21, 35.75], [1.16, 8.22, 33.89], [-3.39, 9.93, 33.89], [1.96, 5.05, 33.43], [-0.16, 1.09, 33.43], [0.87, 3.08, 31.95], [-5.94, 4.04, 31.8], [0.87, 7.94, 31.81], [-3.0, 9.93, 31.56], [-2.0, 2.02, 31.54], [2.75, 6.96, 31.46], [-3.78, 3.11, 29.89], [-0.09, 1.24, 29.87], [-5.56, 6.1, 29.62], [-3.26, 10.27, 29.33], [-2.08, 9.66, 27.81], [-4.84, 3.81, 27.62], [0.24, 7.76, 52.15], [-1.45, 7.26, 52.79], [-4.55, 6.1, 50.55], [-1.44, 4.2, 50.14], [-3.74, 3.18, 49.82], [-2.09, 6.8, 49.94], [-1.01, 8.9, 48.24], [0.01, 6.04, 48.18], [-4.95, 6.02, 47.95], [-1.0, 4.07, 48.12], [-3.98, 7.94, 47.95], [-3.04, 5.06, 47.86], [1.78, 4.99, 46.27], [-1.93, 6.99, 46.27], [0.5, 7.98, 45.82], [-0.78, 4.33, 45.81], [-3.33, 9.6, 43.95], [-4.52, 5.97, 43.95], [-3.1, 7.52, 43.95], [-3.44, 4.16, 43.95], [-0.78, 4.33, 42.09], [0.51, 7.98, 42.09], [-1.93, 7.0, 41.63], [1.78, 4.99, 41.63], [-3.03, 5.02, 39.99], [-3.95, 7.96, 40.0], [-1.06, 4.08, 39.85], [-4.96, 6.02, 39.85], [-0.05, 6.02, 39.71], [-1.08, 8.92, 39.71], [-2.11, 6.93, 38.07], [-3.88, 3.1, 38.07], [-1.44, 4.09, 37.61], [-4.68, 6.27, 37.61], [0.57, 7.66, 35.75], [-2.57, 9.86, 35.75], [0.79, 5.57, 35.75], [-1.5, 8.06, 35.75], [-4.68, 6.27, 33.89], [-1.44, 4.09, 33.89], [-3.88, 3.1, 33.43], [-2.11, 6.93, 33.43], [-1.02, 8.95, 31.59], [-0.09, 6.07, 31.75], [-4.98, 6.02, 31.71], [-1.0, 4.09, 31.62], [-3.93, 7.97, 31.48], [-3.06, 5.02, 31.58], [2.13, 4.91, 29.65], [-1.88, 6.71, 29.63], [-0.49, 8.41, 28.1], [-0.99, 4.09, 29.51], [-4.98, 5.87, 27.7], [-3.8, 7.58, 27.8]], "relaxed_positions_A": [[-0.0, 7.79, 7.69], [-1.94, 5.85, 7.89], [-3.89, 3.9, 9.6], [-0.0, 5.84, 9.64], [-1.95, 7.79, 9.64], [-1.94, 5.85, 11.62], [-3.9, 3.89, 11.61], [-3.9, 5.84, 13.55], [-1.95, 3.9, 13.55], [-3.9, 3.9, 13.58], [-1.95, 5.84, 15.35], [-3.9, 3.9, 15.54], [-1.95, 5.84, 17.82], [-3.9, 3.9, 18.01], [-1.95, 5.84, 19.78], [-1.95, 7.79, 19.81], [0.0, 5.84, 19.81], [-3.83, 3.9, 21.76], [-1.98, 5.85, 21.74], [-1.92, 3.88, 23.65], [-3.92, 5.84, 23.79], [-1.92, 5.85, 23.8], [-3.79, 3.8, 25.47], [-1.87, 5.76, 25.64], [-3.9, 3.89, 7.69], [-1.94, 9.74, 7.89], [-3.89, 7.79, 9.6], [-0.0, 9.74, 9.64], [-5.85, 3.89, 9.64], [-1.94, 9.74, 11.62], [-3.9, 7.79, 11.61], [-3.9, 9.74, 13.55], [-1.95, 7.79, 13.55], [-3.9, 7.79, 13.58], [-1.95, 9.74, 15.35], [-3.9, 7.79, 15.54], [-1.95, 9.74, 17.82], [-3.9, 7.79, 18.01], [-1.95, 9.74, 19.78], [-5.84, 3.9, 19.81], [0.0, 9.74, 19.81], [-3.89, 7.8, 21.75], [-1.93, 9.77, 21.79], [-1.96, 7.8, 23.71], [-3.9, 9.77, 23.65], [-1.95, 9.73, 23.69], [-3.92, 7.87, 25.44], [-2.16, 9.69, 25.72], [-3.9, 7.79, 7.69], [-5.84, 5.85, 7.89], [-7.79, 3.9, 9.6], [-3.9, 5.84, 9.64], [1.95, 3.89, 9.64], [-5.84, 5.85, 11.62], [3.89, 7.79, 11.61], [0.0, 1.95, 13.55], [-5.84, 3.9, 13.55], [0.0, 0.0, 13.58], [-5.84, 5.84, 15.35], [-7.79, 3.9, 15.54], [-5.84, 5.84, 17.82], [0.0, 0.0, 18.01], [-5.84, 5.84, 19.78], [1.95, 3.9, 19.81], [-3.9, 5.84, 19.81], [3.84, 7.78, 21.75], [-5.81, 5.82, 21.79], [-5.83, 3.91, 23.83], [0.03, 1.92, 23.7], [-5.83, 5.86, 23.67], [-7.78, 3.93, 25.46], [-5.99, 6.02, 25.87], [3.89, 7.79, 7.69], [1.96, 5.85, 7.89], [0.01, 3.9, 9.6], [-3.9, 9.74, 9.64], [1.95, 7.79, 9.64], [1.95, 5.85, 11.62], [-0.0, 3.89, 11.61], [0.0, 5.84, 13.55], [-5.84, 7.79, 13.55], [0.0, 3.9, 13.58], [1.95, 5.84, 15.35], [0.0, 3.9, 15.54], [1.95, 5.84, 17.82], [0.0, 3.9, 18.01], [1.95, 5.84, 19.78], [1.95, 7.79, 19.81], [-3.9, 9.74, 19.81], [-0.03, 3.93, 21.76], [1.94, 5.84, 21.73], [1.93, 3.89, 23.7], [0.0, 5.85, 23.66], [1.92, 5.87, 23.77], [-0.03, 3.9, 25.55], [1.92, 5.89, 25.65], [-0.0, 3.89, 7.69], [-1.94, 1.95, 7.89], [0.01, 7.79, 9.6], [-0.0, 1.95, 9.64], [-1.95, 3.89, 9.64], [-1.94, 1.95, 11.62], [-0.0, 7.79, 11.61], [-3.9, 1.95, 13.55], [1.95, 7.79, 13.55], [0.0, 7.79, 13.58], [-1.95, 1.95, 15.35], [0.0, 7.79, 15.54], [-1.95, 1.95, 17.82], [0.0, 7.79, 18.01], [-1.95, 1.95, 19.78], [-1.95, 3.9, 19.81], [0.0, 1.95, 19.81], [0.01, 7.77, 21.78], [-1.96, 1.94, 21.74], [1.96, 7.79, 23.68], [-0.02, 9.72, 23.78], [-1.94, 1.93, 23.76], [0.02, 7.79, 25.75], [-1.86, 1.94, 25.64], [-5.58, 5.8, 52.12], [0.52, 1.4, 52.76], [1.32, 8.03, 50.52], [-3.37, 10.02, 50.12], [2.12, 5.11, 49.8], [-0.12, 0.93, 49.92], [0.95, 3.03, 48.21], [-5.81, 4.07, 48.15], [0.91, 7.95, 47.93], [-2.93, 9.9, 48.09], [-2.01, 2.08, 47.92], [2.82, 6.99, 47.84], [-4.04, 3.02, 46.25], [0.04, 1.13, 46.24], [-5.32, 6.02, 45.79], [-2.71, 10.15, 45.79], [-1.36, 3.74, 43.93], [1.34, 7.9, 43.93], [-1.13, 1.65, 43.92], [2.42, 6.09, 43.93], [-2.71, 10.15, 42.06], [-5.32, 6.02, 42.06], [0.03, 1.13, 41.61], [-4.04, 3.02, 41.61], [2.84, 6.95, 39.96], [-1.98, 2.1, 39.97], [-2.99, 9.9, 39.83], [0.91, 7.95, 39.82], [-5.88, 4.05, 39.68], [0.89, 3.06, 39.69], [-0.15, 1.07, 38.05], [1.98, 5.02, 38.04], [-3.37, 9.91, 37.59], [1.19, 8.2, 37.59], [-5.26, 5.69, 35.73], [-0.61, 4.0, 35.73], [-5.03, 3.6, 35.72], [0.47, 2.19, 35.72], [1.18, 8.2, 33.86], [-3.37, 9.91, 33.86], [1.98, 5.03, 33.41], [-0.14, 1.07, 33.4], [0.89, 3.06, 31.93], [-5.94, 4.03, 31.78], [0.89, 7.92, 31.78], [-2.97, 9.9, 31.54], [-1.96, 1.98, 31.52], [2.77, 6.93, 31.45], [-3.65, 3.08, 29.82], [-0.06, 1.19, 29.84], [-5.56, 6.12, 29.61], [-3.26, 10.25, 29.32], [-2.06, 9.66, 27.8], [-4.83, 3.81, 27.63], [0.26, 7.74, 52.12], [-1.43, 7.24, 52.76], [-4.53, 6.08, 50.52], [-1.42, 4.18, 50.12], [-3.72, 3.16, 49.8], [-2.07, 6.78, 49.92], [-0.99, 8.88, 48.21], [0.03, 6.02, 48.15], [-4.93, 6.0, 47.93], [-0.98, 4.05, 48.09], [-3.96, 7.92, 47.92], [-3.02, 5.04, 47.84], [1.8, 4.97, 46.25], [-1.91, 6.97, 46.24], [0.52, 7.96, 45.79], [-0.76, 4.31, 45.79], [-3.31, 9.58, 43.93], [-4.5, 5.95, 43.93], [-3.08, 7.5, 43.92], [-3.42, 4.14, 43.93], [-0.76, 4.31, 42.06], [0.53, 7.96, 42.06], [-1.91, 6.98, 41.61], [1.8, 4.97, 41.61], [-3.01, 5.0, 39.96], [-3.93, 7.94, 39.97], [-1.04, 4.06, 39.83], [-4.94, 6.0, 39.82], [-0.03, 6.0, 39.68], [-1.06, 8.9, 39.69], [-2.09, 6.91, 38.05], [-3.86, 3.08, 38.04], [-1.42, 4.07, 37.59], [-4.66, 6.25, 37.59], [0.58, 7.64, 35.73], [-2.55, 9.84, 35.73], [0.81, 5.55, 35.72], [-1.48, 8.04, 35.72], [-4.66, 6.25, 33.86], [-1.42, 4.07, 33.86], [-3.86, 3.08, 33.41], [-2.09, 6.91, 33.4], [-1.0, 8.93, 31.56], [-0.07, 6.05, 31.72], [-4.96, 5.99, 31.69], [-0.97, 4.06, 31.6], [-3.89, 7.94, 31.46], [-3.04, 4.99, 31.57], [2.15, 4.89, 29.65], [-1.89, 6.73, 29.64], [-0.46, 8.42, 28.11], [-1.02, 4.05, 29.49], [-4.96, 5.87, 27.7], [-3.77, 7.56, 27.81]], "largest_force_eV_per_A": 0.076}, "notes_on_the_results": {"warnings": ["Alone, the slab of Ba₂In₂O₅ has states deep in its gap, as a face that isn't fully reconstructed does. Its bare levels, the dipole and the work may therefore be far from a real surface's, and so may the line-up where the crystals hardly bond.", "The joined cell has rearranged, moving an atom of O in Ba₂In₂O₅ by 4.3 Å, and another search could end elsewhere.", "Alone, the slab of Ba₂In₂O₅ has rearranged, moving an atom of In by 4.1 Å, much as in the joined cell. Its bare levels are that slab's, and the work is measured against it."]}, "run_times": ["structure search with the learned potential PET-MAD and D3 (228 atoms): 978 s on 16 vCPUs (AMD EPYC).", "r²SCAN+rVV10 potentials and edges of a bulk crystal in our DFT code, 2 runs (12 to 18 atoms): 9 to 17 s each on 16 vCPUs (AMD EPYC).", "HSE06 band edges of a bulk crystal in our DFT code (12 atoms): 14 s on 16 vCPUs (AMD EPYC).", "HSE06 band edges of a bulk crystal in our DFT code (18 atoms): 14 s on 60 vCPUs (AMD EPYC).", "r²SCAN+rVV10 relaxation of a slab in our DFT code, 3 runs (108 to 228 atoms): 63 to 1,229 s each on 16 vCPUs (AMD EPYC, Intel Xeon).", "r²SCAN+rVV10 single point of a slab in our DFT code (228 atoms): 337 s on 60 vCPUs (Intel Xeon).", "r²SCAN+rVV10 single point of a slab in our DFT code, 2 runs (108 to 120 atoms): 156 to 179 s each on 16 vCPUs (AMD EPYC)."]}